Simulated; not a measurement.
{"formula": "SnBi3", "space_group": "R-3m", "property": "orbital make-up of the electronic states", "method": {"name": "r²SCAN+rVV10, with Löwdin's projections of the states", "program": "our DFT code", "known_error": "In our tests on 61 crystals, our DFT code and VASP agreed within 0.05 eV on a centre and 1 point on a share nine times in ten, but another choice of orbitals often changes a share by 10 to 60% of itself, and typically moves a centre by 0.1 eV, or by 0.3 for an early metal's d and 0.7 for a metal's p."}, "notes": ["Our DFT code projects the states on free atoms' orbitals, made orthogonal by Löwdin's method, and our own script averages over energy, so counts and shares are approximate.", "A shell's centre is the mean energy of the middle 80% of its filled states, over all its element's atoms, and its marks are the means around their 10% and 90% points. Its count includes its share of the bonds, so a formally empty shell has one too.", "Energies are from the Fermi level, and states are counted down to −17 eV. A shell may have gaps between its marks, so its centre is a mean and needn't be a level. Weight in a distant band can pull a mark far out, and the centre too.", "Densities of states are of both spins, and are converged to about 5%, except beside narrow peaks and in dips. Those at the Fermi level are averaged over about 0.1 eV, so beside a steep edge they take in its tail.", "The rest of the states lies in shells that aren't named, such as most elements' outer s, or in no orbital, as between the atoms.", "These states are calculated without spin–orbit coupling, which would split Bi 6p and Sn 5p."], "structure": {"cell": {"a": 8.876, "c": 11.759}, "sites": [["Sn", "6c", 0, 0, 0.2369], ["Bi", "18h", 0.1655, 0.8345, 0.5701]], "relaxed_in": "r²SCAN+rVV10", "starting_structure": "a guess, made by putting other elements into another crystal's structure, and relaxing or resizing it with learned potentials"}, "values": {"filled_shells": {"Sn 5s": {"electrons_per_atom": 1.7, "centre_eV": -6.64, "lower_mark_eV": -9.6, "upper_mark_eV": -2.6}, "Sn 5p": {"electrons_per_atom": 2.4, "centre_eV": -2.55, "lower_mark_eV": null, "upper_mark_eV": -0.6}, "Bi 6s": {"electrons_per_atom": 1.8, "centre_eV": -10.77, "lower_mark_eV": -12.5, "upper_mark_eV": -6.4}, "Bi 6p": {"electrons_per_atom": 3.1, "centre_eV": -2.55, "lower_mark_eV": -7.0, "upper_mark_eV": -0.7}}, "states_at_the_fermi_level_per_eV_per_atom": 0.37, "mean_states_per_eV_per_atom_in_ranges_from_the_fermi_level": {"−1.5 to 0 eV": 0.63, "−0.3 to 0 eV": 0.46, "0 to 0.3 eV": 0.39, "0 to 1.5 eV": 0.39}, "shares_at_the_fermi_level_percent": {"Bi 6p": 54, "Sn 5p": 30, "Sn 5s": 8, "Bi 6s": 6, "the rest": 2}, "states_at_the_fermi_level_per_eV_per_atom_of_its_element": {"Sn 5s": 0.12, "Sn 5p": 0.45, "Bi 6s": 0.03, "Bi 6p": 0.26}}, "ground_state": {"method": "r²SCAN+rVV10", "program": "our DFT code", "energy_above_hull_meV_per_atom": 62, "magnetic_order": "none"}, "notes_on_the_results": {"notes": ["Part of Sn 5p lies far down, among the s bands, which pull its lower mark down to −8.9 eV, so that isn't given as a value.", "Within 1.5 eV of the Fermi level the density of states, per eV and atom and averaged over about 0.1 eV, is highest (0.82) at −0.90 eV. Within 1.5 eV of the Fermi level it is lowest (0.11) at +0.75 eV.", "The remaining notes are on the crystal's structure and ground state.", "Spin–orbit coupling takes the ground state's density of states at the Fermi level from 0.37 to 0.47 per eV per atom."]}, "run_times": {"this_property": ["Our DFT code, r²SCAN+rVV10 single point with density of states (8 atoms, 6×6×6 k-mesh, 10×10×10 k-mesh for the density of states): 18 s on 16 vCPUs (AMD EPYC)."]}}